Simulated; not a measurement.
{"film": "amorphous In–Zn oxide (In:Zn = 1:1)", "defect": "one added O", "series": "Added O atoms in amorphous In–Zn oxide (In:Zn = 1:1), from site to site", "method": "Plane-wave PAW DFT in our DFT code, at the one k-point (¼, ¼, ¼) and at the film's own fixed lattice. r²SCAN found the structures, with the middle of a smooth cutoff at 330 eV in the searches and then at 540 eV. HSE06, DD-PBE0 and HISS are single points at those structures, at 510 eV. DD-PBE0 has 1/ε∞ = 0.248 of exact exchange, by the film's calculated ε∞, and HISS is a double range-separated hybrid. An even number of electrons was relaxed without spin, and then tested for a lower magnetic state in r²SCAN, but in the hybrids only at a peroxide's saddles with a narrow gap. \"HSE06, relaxed\" is no single point, but has each structure converged again in HSE06. At each charge DFT relaxed starting structures about the site. Where a first round of those gave a form of the wanted sort, with an even number of electrons, a learned potential proposed more. The lowest form of that sort was taken, which needn't be the lowest in the cell. Where hops were searched, it then settled, step by step, into any lower minimum that it reaches with its charge kept, either over less than 0.2 eV or, if that minimum is no hop away, by a way no higher than its lowest hop. The film wasn't annealed about it. At −2 the added O is an oxide ion like the rest, and is taken to be the one that is left over when all O are matched to the perfect film's sites by the least movement. At 0 two O are bonded, as a peroxide. The first starts lay within about 3.5 Å of the chosen O, and were followed wherever they relaxed to. The charge −1, which has one hole within 4.2 Å of the added O, was searched from their forms. A single hole counts as trapped if two atoms have at least 0.45 of its spin in r²SCAN, by Hirshfeld's moments. r²SCAN tends to spread a hole, and to distort the film too little about it. It may find none where a hybrid would, and the hybrids' single points may bind one too weakly. That, or a missed form, would make the correlation energy U too low. So a hole was also relaxed in HSE06 directly, with the metals pushed back from one O near the defect, and the spin set there. It began from r²SCAN's lowest minimum, or from the form with no hole, and r²SCAN's starts may include its result. In \"HSE06, relaxed\", levels and comparisons between sites take the lower of the two forms, unless that hole went over 4.2 Å away. Where it's over 0.1 eV the lower, those comparisons leave out the other methods' values that involve this charge, as a film's means always do. They leave out those values in every method where HSE06's hole didn't stay at the defect, and r²SCAN's lies over 0.2 eV above one that spread or went elsewhere. A hop moves the defect by over 1.5 Å, or changes which anions are bonded to each other. It keeps its charge all the way, and in r²SCAN has a barrier back of at least 0.15 eV. Ways on which the charge leaves for a band weren't aimed at, and don't count. An oxide ion often moves by pushing on the next, so any O within 3 Å of it may make that move. But where the spare's own place moves no more than 1.5 Å, it's called a rearrangement, and isn't ranked among the ion's hops. A peroxide's paths were searched without spin, so a lower one on which its two holes part would be missed. A hop's barrier is r²SCAN's highest saddle over the start, with no zero-point energy or correction for images. Where it has several, those within 0.1 eV of that one were tested too, and some lower ones, as where its prefactor is large. So was every saddle at which a peroxide's bond is over 1.6 Å long, or shared with a third O, as the hybrids raise those. Its rate adds the waiting time over any of them that lengthens the wait by a quarter or more in some method. An untested one may still be the slowest. A rate is along that one way, and counts no time in any minimum but the start. A hop's end may fall further. A single hop may be undone, so these aren't the activation energies of diffusion. Climbing-image nudged elastic bands (NEBs) ran towards the likeliest neighbouring minima. A saddle was sought at each hump, and any that converged was relaxed down both sides, until saddles, or NEBs with no hump, joined the two ends, or a few rounds had run. The lowest hops found are given, with each sort of end in turn. Rates are from harmonic transition-state theory with quantum modes and no thermal expansion, times Skodje and Truhlar's tunnelling factor for a parabolic barrier. A prefactor is one saddle's rate divided by exp(−barrier/kT), so it includes the zero-point energy, which the barrier leaves out. Every method's rate has r²SCAN's prefactor, in which any other mode within 15 cm⁻¹ of zero counts as 15. The modes are the whole cell's, at the lower cutoff. Structures and charges are r²SCAN's. A way that was still unjoined after a few rounds of NEBs was dropped, unless those put it under every joined hop, in which case more were run. In, Ga and Zn count as bonded to O, F or N within 2.65, 2.35 and 2.5 Å, and to Cl within 0.35 more. Two anions are bonded within 2.1 Å, or 2.3 with Cl. A metal's count of O leaves out an added O₂. Its bond to O is broken or made if it passes that length by 0.15 Å on both sides.", "film's_making": "The film is modelled by 7 cubic, periodic and stoichiometric cells of 162 atoms, with no surface and no hydrogen of their own. A learned potential cooled each from a melt, at 10 K/ps from 1,900 to 700 K, at no pressure. 5 more of this film's cells were dropped for beginning to crystallise. r²SCAN relaxed the cells to zero pressure, though a cube keeps a shear stress of about 1 GPa, and aged them: it put a vacancy (neutral, and +2) or a proton at each O, or a hydride beside each metal atom, relaxed, undid that and relaxed again, and kept any form that was over 0.04 eV lower with no O–O or metal–metal bond. A wider search can still find lower ones. A sputtered or ALD film isn't made so, and its structure may differ.", "known_errors": "At 14 sites of seven such defects in two compositions, r²SCAN's search was repeated with about twice the starts and paths. Two, of F and Cl in an O's place, found lower starts and hadn't ended. Of the others' 14 lowest barriers, eight stayed within 0.05 eV, and six fell, by 3 to 23%, so a lower hop is often missed. Converged again in cells four times as large, in r²SCAN at the lower cutoff, 13 barriers moved by 0.06 eV (root mean square; 4% of their mean), and one of them by about 20%. Another, which moves 26 atoms, didn't converge there. At the same structures, 94 r²SCAN barriers, none of them O₂'s, differed in VASP by 0.05 eV (root mean square; 4% of their mean), and the oxide ion's by 9%. Against the RPA at the same structures, 131 barriers of F, Cl, N₂ and the oxide ion differed by 8% in r²SCAN, 4% in HSE06, 5% in DD-PBE0 and 14% in HISS (root mean squares, over their mean of 1.3 eV). But 31 of a peroxide were on average 5% under the RPA's in r²SCAN, and 28% over it in HSE06, 33% in DD-PBE0 and 55% in HISS. These defects' prefactors weren't tested, and nor was the harmonic approximation.", "lab_check": "We know of no measured barrier or rate that is surely this defect's, so these values are unchecked.", "cell": {"atoms": "In36 Zn36 O90", "side_Å": 12.81, "film's_density_g/cm³": 6.32}, "site": "cell 7, site 147, an O that was chosen at random, apart from its cell's others", "charges": [{"charge": "−2", "start": {"it_is": "an oxide ion", "its_anions": [{"atom": "O", "its_metals_(and_how_many_O_each_has)": "Zn at 1.97 Å (4 O), In at 2.19 Å (5 O), In at 2.23 Å (5 O), In at 2.55 Å (6 O)", "Bader_charge_e": -1.3}]}, "other_charges'_lowest_forms,_with_electrons_at_the_conduction_edge": {"0": {"away_Å": 5.5, "over_this_start,_with_that_move_but_no_barrier_eV": {"r²SCAN": 1.35, "HSE06": 1.61, "DD-PBE0": 2.2, "HISS": 2.41, "HSE06, relaxed": 1.68}}, "−1": {"away_Å": 0.4, "over_this_start,_with_that_move_but_no_barrier_eV": {"r²SCAN": 0.93, "HSE06": 1.18, "DD-PBE0": 1.47, "HISS": 1.43, "HSE06, relaxed": 1.21}}}, "search": "47 relaxations at neighbouring places, 38 NEBs and 39 saddles, some of which may be the same", "hops": [{"hop": "the spare oxide ion moves on", "the_spare's_place_moves,_whichever_O_takes_it,_by_Å": 7.32, "saddles_on_the_way": 3, "film's_change": {"furthest_move": "O by 2.13 Å", "move_over_0.5_Å": "12 O, 4 In and 6 Zn", "bonds_broken": "7 In–O and 9 Zn–O", "bonds_made": "10 In–O and 9 Zn–O"}, "saddle": {"its_unstable_mode_moves_most": "Zn", "moving_O's_metals": "Zn at 1.89 Å (4 O), Zn at 2.09 Å (5 O), In at 2.12 Å (5 O), In at 2.52 Å (7 O)", "atoms_within_3.5_Å_of_the_moving_O_xyz": "O 0.00 0.00 0.00; Zn -1.31 1.31 -0.38; Zn 2.00 0.23 0.59; In -1.07 -1.07 1.49; In 1.01 -0.74 -2.19; O 2.23 -1.38 -0.57; O -1.33 2.15 1.41; O -1.01 -0.28 -2.77; O 1.27 1.55 -2.18; O -2.05 -2.21 -0.14; O 0.21 -2.78 1.20; Zn -2.38 -1.02 -1.69; O 1.99 2.21 0.94; O -0.23 0.06 3.12; In 0.63 1.93 2.57; Zn -0.44 -3.27 -0.61; O 2.50 -0.95 2.20", "imaginary_wavenumber_cm⁻¹": 56}, "end": {"it_is": "an oxide ion", "its_anions": [{"atom": "O", "its_metals_(and_how_many_O_each_has)": "Zn at 1.94 Å (4 O), Zn at 1.96 Å (4 O), In at 2.21 Å (7 O), In at 2.31 Å (6 O)", "Bader_charge_e": -1.28}]}, "end_over_the_start_eV": {"r²SCAN": 0.58, "HSE06": 0.48, "DD-PBE0": 0.48, "HISS": 0.29, "HSE06, relaxed": 0.48}, "barrier_eV": {"r²SCAN": 0.76, "HSE06": 0.65, "DD-PBE0": 0.65, "HISS": 0.51, "HSE06, relaxed": 0.64}, "barrier's_range_across_methods": {"eV": 0.25, "percent_of_their_mean": 39}, "zero-point_change_eV": 0.06, "other_saddles_that_slow_it": [{"over_r²SCAN's_highest_eV": {"r²SCAN": -0.04, "HSE06": -0.04, "DD-PBE0": -0.04, "HISS": -0.04}, "imaginary_wavenumber_cm⁻¹": 106, "zero-point_change_eV": 0.06, "prefactor_THz": {"100 °C": 0.035, "250 °C": 0.045, "400 °C": 0.051}}], "rates": {"100 °C": {"prefactor_THz": 0.069, "log10_of_the_rate_per_second": {"r²SCAN": 0.4, "HSE06": 1.8, "DD-PBE0": 1.8, "HISS": 3.8, "HSE06, relaxed": 1.9}, "range_in_decades": 3.4}, "250 °C": {"prefactor_THz": 0.091, "log10_of_the_rate_per_second": {"r²SCAN": 3.4, "HSE06": 4.4, "DD-PBE0": 4.4, "HISS": 5.8, "HSE06, relaxed": 4.5}, "range_in_decades": 2.4}, "400 °C": {"prefactor_THz": 0.1, "log10_of_the_rate_per_second": {"r²SCAN": 5.1, "HSE06": 5.8, "DD-PBE0": 5.8, "HISS": 6.9, "HSE06, relaxed": 5.9}, "range_in_decades": 1.9}}, "notes": ["Its rates count the other saddle given too, while the barrier and the prefactor beside them are those of r²SCAN's highest alone. A height over it is from single points at both saddles, as the search left them, with spin tested only at a narrow gap. Relaxed HSE06 takes HSE06's.", "Much of the cell rearranges on the way, so its barrier and prefactor may depend strongly on the cell's size."]}, {"hop": "the spare oxide ion moves on", "the_spare's_place_moves,_whichever_O_takes_it,_by_Å": 4.7, "saddles_on_the_way": 4, "film's_change": {"furthest_move": "O by 3.29 Å", "move_over_0.5_Å": "6 O, 5 Zn and 2 In", "bonds_broken": "3 In–O and 8 Zn–O", "bonds_made": "5 In–O and 7 Zn–O"}, "saddle": {"its_unstable_mode_moves_most": "O", "moving_O's_metals": "Zn at 2.10 Å (5 O), In at 2.11 Å (6 O), In at 2.15 Å (6 O)", "atoms_within_3.5_Å_of_the_moving_O_xyz": "O 0.00 0.00 0.00; Zn 1.95 0.14 -0.77; In 0.38 1.85 0.94; In -1.30 -1.66 0.44; Zn -1.34 1.10 -1.88; Zn 1.40 -0.62 2.25; O -1.65 2.18 -0.40; O 2.54 -1.10 0.74; O 2.02 2.19 -0.60; O 0.23 -3.10 -0.26; O 0.08 -2.11 2.32; O 2.10 -1.34 -2.06; O 1.70 1.28 2.49; O -3.25 -0.50 0.51; O -1.33 2.21 2.16; O -1.96 -2.30 -1.53; O -0.80 -0.10 -3.30", "imaginary_wavenumber_cm⁻¹": 63}, "end": {"it_is": "an oxide ion", "its_anions": [{"atom": "O", "its_metals_(and_how_many_O_each_has)": "Zn at 1.95 Å (4 O), In at 2.06 Å (5 O), In at 2.21 Å (6 O), In at 2.31 Å (6 O)", "Bader_charge_e": -1.28}]}, "end_over_the_start_eV": {"r²SCAN": 1.06, "HSE06": 1.1, "DD-PBE0": 1.1, "HISS": 1.09, "HSE06, relaxed": 1.11}, "barrier_eV": {"r²SCAN": 1.25, "HSE06": 1.3, "DD-PBE0": 1.3, "HISS": 1.31, "HSE06, relaxed": 1.31}, "barrier's_range_across_methods": {"eV": 0.06, "percent_of_their_mean": 5}, "zero-point_change_eV": 0.01, "other_saddles_that_slow_it": [{"over_r²SCAN's_highest_eV": {"r²SCAN": -0.01, "HSE06": -0.02, "DD-PBE0": -0.02, "HISS": -0.05}, "imaginary_wavenumber_cm⁻¹": 48, "zero-point_change_eV": 0.03, "prefactor_THz": {"100 °C": 0.45, "250 °C": 0.53, "400 °C": 0.57}}, {"over_r²SCAN's_highest_eV": {"r²SCAN": -0.01, "HSE06": -0.01, "DD-PBE0": -0.01, "HISS": 0.0}, "imaginary_wavenumber_cm⁻¹": 62, "zero-point_change_eV": 0.01, "prefactor_THz": {"100 °C": 3.5, "250 °C": 3.9, "400 °C": 4.1}}], "rates": {"100 °C": {"prefactor_THz": 1.8, "log10_of_the_rate_per_second": {"r²SCAN": -5.3, "HSE06": -5.8, "DD-PBE0": -5.8, "HISS": -5.9, "HSE06, relaxed": -6.0}, "range_in_decades": 0.6}, "250 °C": {"prefactor_THz": 2.0, "log10_of_the_rate_per_second": {"r²SCAN": -0.4, "HSE06": -0.8, "DD-PBE0": -0.8, "HISS": -0.8, "HSE06, relaxed": -0.9}, "range_in_decades": 0.5}, "400 °C": {"prefactor_THz": 2.1, "log10_of_the_rate_per_second": {"r²SCAN": 2.3, "HSE06": 2.0, "DD-PBE0": 2.0, "HISS": 2.0, "HSE06, relaxed": 1.9}, "range_in_decades": 0.4}}, "notes": ["Its rates count the other saddles given too, while the barrier and the prefactor beside them are those of r²SCAN's highest alone. A height over it is from single points at both saddles, as the search left them, with spin tested only at a narrow gap. Relaxed HSE06 takes HSE06's.", "Much of the cell rearranges on the way, so its barrier and prefactor may depend strongly on the cell's size."]}], "barriers_of_the_other_hops_that_were_found,_in_r²SCAN_at_the_lower_cutoff_eV": [1.38, 1.83, 2.44], "notes": ["While its hops were searched, it settled 0.14 eV under the first search's lowest form, in r²SCAN, and they start from there."]}, {"charge": "0", "start": {"it_is": "a peroxide ion", "bonds": ["O–O at 1.500 Å"], "its_anions": [{"atom": "O", "its_metals_(and_how_many_O_each_has)": "Zn at 1.99 Å (4 O), In at 2.13 Å (6 O), Zn at 2.46 Å (5 O)", "Bader_charge_e": -0.74}, {"atom": "O", "its_metals_(and_how_many_O_each_has)": "Zn at 1.94 Å (5 O), In at 2.42 Å (6 O)", "Bader_charge_e": -0.69}]}, "other_charges'_lowest_forms,_with_electrons_at_the_conduction_edge": {"−1": {"away_Å": 5.2, "over_this_start,_with_that_move_but_no_barrier_eV": {"r²SCAN": -0.42, "HSE06": -0.43, "DD-PBE0": -0.73, "HISS": -0.98, "HSE06, relaxed": -0.47}}, "−2": {"away_Å": 5.5, "over_this_start,_with_that_move_but_no_barrier_eV": {"r²SCAN": -1.35, "HSE06": -1.61, "DD-PBE0": -2.2, "HISS": -2.41, "HSE06, relaxed": -1.68}}}, "search": "36 relaxations at neighbouring places, 19 NEBs and 29 saddles, some of which may be the same", "hops": [{"hop": "the O–O bond passes to another pair of O", "saddles_on_the_way": 2, "film's_change": {"furthest_move": "O by 2.35 Å", "move_over_0.5_Å": "4 O and 1 Zn", "bonds_broken": "2 In–O and 1 Zn–O", "bonds_made": "2 In–O and 3 Zn–O"}, "saddle": {"its_unstable_mode_moves_most": "O", "bonds": ["O–O at 1.911 Å"], "its_anions": [{"atom": "O", "its_metals_(and_how_many_O_each_has)": "Zn at 2.10 Å (5 O), Zn at 2.20 Å (5 O), In at 2.21 Å (6 O)", "Bader_charge_e": -0.74}, {"atom": "O", "its_metals_(and_how_many_O_each_has)": "Zn at 1.90 Å (4 O), Zn at 1.94 Å (5 O), In at 2.20 Å (6 O)", "Bader_charge_e": -0.97}], "moving_O's_metals": "Zn at 2.10 Å (5 O), Zn at 2.20 Å (5 O), In at 2.21 Å (6 O)", "atoms_within_3.5_Å_of_the_moving_O_xyz": "O 0.00 0.00 0.00; O -0.55 0.92 -1.58; Zn -1.04 -1.03 1.50; O 0.84 -0.43 1.88; Zn 0.09 -0.86 -2.03; In 1.11 1.85 -0.48; O -0.06 2.40 1.22; O 1.91 -1.36 -1.40; In 2.51 -0.87 0.65; O -2.23 0.42 2.02; Zn 0.67 1.32 2.68; Zn -2.35 1.51 -1.41; O 2.80 1.46 0.73; O -1.92 -2.62 0.53; Zn -2.06 2.25 1.44", "imaginary_wavenumber_cm⁻¹": 237}, "end": {"it_is": "a peroxide ion", "bonds": ["O–O at 1.575 Å"], "its_anions": [{"atom": "O", "its_metals_(and_how_many_O_each_has)": "Zn at 2.01 Å (5 O), In at 2.20 Å (6 O), Zn at 2.34 Å (5 O)", "Bader_charge_e": -0.72}, {"atom": "O", "its_metals_(and_how_many_O_each_has)": "Zn at 1.92 Å (4 O), Zn at 2.10 Å (5 O), In at 2.31 Å (6 O)", "Bader_charge_e": -0.77}]}, "end_over_the_start_eV": {"r²SCAN": 0.96, "HSE06": 0.98, "DD-PBE0": 0.99, "HISS": 1.04, "HSE06, relaxed": 0.97}, "barrier_eV": {"r²SCAN": 1.16, "HSE06": 1.52, "DD-PBE0": 1.54, "HISS": 1.83, "HSE06, relaxed": 1.51}, "barrier's_range_across_methods": {"eV": 0.67, "percent_of_their_mean": 45}, "zero-point_change_eV": -0.02, "rates": {"100 °C": {"prefactor_THz": 2.6, "log10_of_the_rate_per_second": {"r²SCAN": -3.2, "HSE06": -8.2, "DD-PBE0": -8.4, "HISS": -12.3, "HSE06, relaxed": -7.9}, "range_in_decades": 9.1}, "250 °C": {"prefactor_THz": 2.3, "log10_of_the_rate_per_second": {"r²SCAN": 1.2, "HSE06": -2.3, "DD-PBE0": -2.5, "HISS": -5.3, "HSE06, relaxed": -2.1}, "range_in_decades": 6.5}, "400 °C": {"prefactor_THz": 2.1, "log10_of_the_rate_per_second": {"r²SCAN": 3.7, "HSE06": 0.9, "DD-PBE0": 0.8, "HISS": -1.4, "HSE06, relaxed": 1.1}, "range_in_decades": 5.0}}}], "barriers_of_the_other_hops_that_were_found,_in_r²SCAN_at_the_lower_cutoff_eV": [1.23, 1.53, 1.53, 1.66], "notes": ["r²SCAN's search found a way at about 0.96 eV on which its charge or spin doesn't stay in place, and which isn't counted.", "In r²SCAN, HSE06, DD-PBE0, HISS and relaxed HSE06, another charge's lowest form lies under the top of every hop that was found, so it may sooner change its charge in a film that has free electrons. Doing so in place may take more."]}], "note_on_the_runs": "A run of rough relaxations has up to four, with the time of all and the steps of the longest.", "run_times": ["rough r²SCAN relaxations of a search, in our DFT code, 22 runs (163 atoms): 270 to 1,210 s each on 4 vCPUs (AMD EPYC, AMD EPYC 9755, Intel Xeon).", "rough r²SCAN bands, with their saddles and descents, in our DFT code, 57 runs (163 atoms): 222 to 4,598 s each on 4 vCPUs (AMD EPYC, AMD EPYC 9755, Intel Xeon).", "r²SCAN saddle search and single point, in our DFT code, 3 runs (163 atoms): 274 to 313 s each on 8 vCPUs (AMD EPYC, AMD EPYC 9755).", "single points in HSE06, DD-PBE0, HISS, with the search for lower states, in our DFT code, 6 runs (163 atoms): 37 to 59 s each on one H100.", "HSE06 saddle search and single point, in our DFT code, 3 runs (163 atoms): 28 to 41 s each on one H100.", "r²SCAN relaxation and single point, in our DFT code, 3 runs (163 atoms): 206 to 569 s each on 8 vCPUs (AMD EPYC, AMD EPYC 9755, Intel Xeon).", "HSE06 relaxation and single point, in our DFT code, 3 runs (163 atoms): 26 to 29 s each on one H100.", "the whole cell's rough r²SCAN force constants, by finite differences, in our DFT code, 8 runs (163 atoms): 158 to 214 s each on one H100.", "single points in r²SCAN, HSE06, DD-PBE0, HISS, with the search for lower states, in our DFT code, 5 runs (163 atoms): 38 to 63 s each on one H100."]}